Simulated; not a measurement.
{"what": "One F atom of 25 eV hits amorphous SiO₂ with 1.4 free OH per nm², along the normal, as an ion from a plasma would", "aimed_at": "point 1 of an evenly scattered sequence", "series": "Other records change one of the energy, the projectile, the angle, the aim and the surface.", "method": "Born–Oppenheimer dynamics on r²SCAN forces from plane-wave PAW DFT in VASP, at a cutoff of 400 eV, with the PAW files O_GW_new, Si_GW, H_GW and F_GW_new, the Γ point, Gaussian smearing of 0.08 eV and no dipole correction. Our script moved the atoms by velocity Verlet, with a varying time step. The slab was relaxed in r²SCAN, to forces of 0.12 eV/Å, and starts at rest, with no thermal or zero-point motion. The F arrives as a neutral atom with 25 eV far from the surface, and stands for an ion that has been neutralised on its way in. It starts spin-polarised, and the total spin is free to change. The atoms at the slab's back are on weak springs, with friction and a mass of at least 16 daltons, so that they take up the shock as a deep solid would. Atoms over 6.8 Å to the side of the first contact have a weaker friction, which takes up what would have spread sideways, unless the projectile has touched them or they're off their sites. Spin-polarised states are tried as atoms come loose. They're also tried every 70 steps while a bond is broken. If a trial's state is lower, and the atom or group that gains the moment is loose, that gets the difference back as motion, having been pulled back by too high a state. Otherwise the difference is lost. Whatever comes clear of the slab is taken out of the cell, and its energy is corrected for the rest of its way by calculating it and the slab apart. The run ends 60 fs after the last atom had 1 eV or was on its way out, or at a limit of time or steps. It goes on for up to 510 fs after the hardest collision while a halogen, or a projectile heavier than He, is driven in and most of the energy is potential, since it may then rebound. If a bond has changed, an atom other than H is over 2 Å from its place, or the slab has gained or lost an atom, it's then relaxed with its back held, which is a sudden quench.", "surface": "The slab was cut from a glass that the learned potential PET-MAD-S 1.6 quenched from the melt, and that r²SCAN+rVV10 relaxed to zero stress. Its lower part is held, and the cut bonds there are capped with H or OH. That potential chose which silanols to condense, and annealed the top, and r²SCAN+rVV10 then chose among several forms. This is one patch of 1.5 nm² of one glass, whose sites differ from each other and from other patches'. It has strained small rings, and hollows about 5 Å deep. Its two silanols are a vicinal pair, with no hydrogen bond. One top Si is strongly flattened, and may be unusually reactive. For this impact it was repeated sideways, to 2 times the area. The cell is Si₅₈O₁₁₆H₁₆, over 290 Å², and 10.0 Å thick. Here only 38 atoms count as its back, and the rest are free.", "known_errors": "This is one trajectory, and no yield or mean. The first collision changes smoothly with the aim and the energy, but what leaves and what damage stays can change wholly with a shift of a few tenths of an Å, as a real surface's vibrations would bring. The surface is undamaged, where one under a plasma is soon disordered. The electrons stay in their ground state, so an ion's neutralisation energy and any heating of the electrons are left out. Along the part of its path that lies no more than 1 Å outside the slab, Lindhard and Scharff's formula puts the projectile's loss to them at 0.6 eV (3% of its energy), which is only a rough guide for so slow an atom, and ignores the slab's gap, which should lessen it. The usual cells' sizes and frictions were tested with the learned potential NEP89 and a ZBL repulsion, on 780 impacts of Ar at 25 to 75 eV on 13 surfaces, against cells of about 800 to 1,500 atoms, which for the amorphous ones were wider but no deeper. The projectile's fate was the same in 97%, and the energy that it kept differed by a mean 0.4% of the impact's. Where either cell lost an atom off its top, both lost as many in about 70%. The counts of broken bonds differed by 28% of their mean. This sort of impact hasn't been checked against measurements.", "depths": "Depths count down from the host's top, which is the highest atom of its own elements in the slab at rest, outside any loose molecule, and are negative above that. Bonds are judged by distance.", "first_atoms_near_the_line_of_flight_in_r²SCAN": [{"atom": "O", "depth_Å": 0.64, "off_the_line_by_Å": 0.34, "bonded_to": "2 Si", "its_shortest_bond_Å": 1.64, "Bader_charge_e": -1.59}, {"atom": "Si", "depth_Å": 1.21, "off_the_line_by_Å": 1.46, "bonded_to": "4 O", "its_shortest_bond_Å": 1.63, "Bader_charge_e": 3.21}, {"atom": "Si", "depth_Å": 1.16, "off_the_line_by_Å": 1.74, "bonded_to": "4 O", "its_shortest_bond_Å": 1.62, "Bader_charge_e": 3.22}, {"atom": "O", "depth_Å": 2.79, "off_the_line_by_Å": 1.17, "bonded_to": "2 Si", "its_shortest_bond_Å": 1.6, "Bader_charge_e": -1.62}], "the_hardest_collision": {"about": "The step with the greatest force on the projectile, before anything had left. Its potential energy counts from the slab at rest and the projectile far away, and is a single point in each method on r²SCAN's structures.", "fs": 14.4, "depth_Å": -0.17, "nearest_atom": "O", "distance_Å": 1.08, "r²SCAN_force_eV_per_Å": 40.2, "the_projectile's_kinetic_energy_eV": 8.28, "potential_energy_eV": {"r²SCAN": 11.42, "r²SCAN+rVV10": 11.33, "PBEsol": 10.3, "RPBE": 11.49}, "the_methods'_spread": "1.19 eV, which is 5% of the impact's energy"}, "starting_structure": {"about": "36 atoms at and beneath the first contact, relaxed in r²SCAN. All places are in Cartesian Å, with x and y from the aim, and z from the host's top. The line of flight crosses x = y = 0 at z = 2.08.", "cell": [[11.864, 12.041, 0.0], [-12.232, 12.041, 0.0], [0.0, 0.0, 24.0]], "r²SCAN_gap_on_these_k-points_eV": 5.86, "atoms": ["H 4.17 0.26 0.15", "O 4.64 1.09 0.00", "O -0.26 2.53 -0.36", "H -0.20 3.49 -0.50", "O 0.34 0.05 -0.64", "O 1.33 -2.35 -0.69", "O 2.31 2.00 -0.81", "Si 3.93 2.18 -0.97", "O -1.27 -2.51 -0.99", "O -2.42 -5.01 -1.08", "Si 0.76 1.56 -1.16", "Si 0.03 -1.46 -1.21", "O 2.95 -4.78 -1.60", "O 0.35 -4.40 -1.65", "Si 1.81 -3.58 -1.69", "Si -1.27 -4.01 -1.71", "O 4.24 1.94 -2.58", "O 2.66 -2.59 -2.70", "O -0.20 -1.15 -2.79", "O 0.59 1.72 -2.79", "O -1.62 -4.15 -3.35", "O -1.20 3.53 -3.41", "Si 0.19 2.83 -3.90", "Si -2.58 4.18 -3.97", "O 1.39 3.92 -3.98", "Si 2.94 -1.91 -4.14", "O 4.29 -1.02 -4.16", "O 0.57 -3.23 -4.20", "Si 0.23 -1.64 -4.25", "Si -0.39 -4.51 -4.36", "O -3.61 2.99 -4.38", "O 1.67 -0.95 -4.55", "O -0.95 -1.48 -5.32", "O -0.01 2.28 -5.41", "O -3.10 -0.32 -6.02", "Si -2.17 -1.59 -6.37"]}, "run_times": ["r²SCAN relaxation in VASP, 2 runs (190 atoms): 3,736 to 6,048 s each on 32 vCPUs (Intel Xeon).", "single points of a free atom or molecule in VASP, in several spin states (r²SCAN), 2 runs (1 atoms): 80 to 85 s each on 16 vCPUs (AMD EPYC).", "a leg of a r²SCAN trajectory in VASP, 9 runs (191 atoms): 6,212 to 16,299 s each on 32 vCPUs (AMD EPYC, Intel Xeon).", "single points in VASP (r²SCAN, r²SCAN+rVV10, PBEsol, RPBE), 2 runs (190 to 191 atoms): 674 to 1,437 s each on 32 vCPUs (AMD EPYC, Intel Xeon).", "single points of a free atom or molecule in VASP, in several spin states (r²SCAN, r²SCAN+rVV10, PBEsol, RPBE) (1 atoms): 267 s on 16 vCPUs (AMD EPYC).", "r²SCAN single point in VASP, with Bader's charges by critic2 (190 atoms): 335 s on 32 vCPUs (AMD EPYC)."]}